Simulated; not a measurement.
{"material": "Fm-3m TaC(100) on Pnma YScO₃(001)", "family": "metals on semiconductors and insulators", "design": {"substrate": "YScO3", "film": "TaC", "fit": 1}, "method": "One abrupt interface between two stoichiometric slabs in vacuum, at 0 K, with the film strained to the substrate. Indices are on the axes of each space group's standard setting. Each crystal was relaxed beforehand in r²SCAN+rVV10 in VASP. The learned potential PET-MAD ranked its faces and endings, and with D3 chose the arrangement, and but for magnetic metals and some other magnets set the film's thinning and inner displacements and each slab's far face, which DFT holds as they are. r²SCAN+rVV10 in our DFT code (PAW, 480 eV, dipole correction) relaxed up to 6 Å on each side of the interface, and the same atoms of each slab alone, for up to three pairs of endings. The values are those of the pair with the highest work of separation less the cost of its two cuts, which is the potential's less what the bare slabs gain in DFT. Band edges are those of the unstrained bulk crystals in HSE06, plus any spin–orbit shift from r²SCAN in VASP, lined up by the atoms' potentials in each slab's middle, and followed to the interface along any field there.", "check_against_measurements": {"summary": "The barriers were compared with published measurements on 249 pairs, whatever face was measured and with a pair's two barriers related by its measured gap, and were 0.45 eV off for electrons and 0.53 for holes (root mean square), with the largest misses on wide gaps. Their differences between two substrates under one metal beat predicting none, though for electrons only narrowly without the gaps of over 5 eV, but those between two metals on one substrate didn't: they were 0.44 eV off against 0.38, though 70% of those measured at 0.2 eV or more had the right sign. The works were compared with those of 62 pairs, mostly from liquid drops on ceramics or glass and then raised by 28% (the median by which the solid metals' calculated surface energies exceed their liquids' measured surface tensions), and were 0.76 J/m² too high on average, most of all on nitrides, SiC and diamond, and their differences were worse than predicting none (1.04 against 0.54 J/m²). The dipole is unchecked. Where two metals' barriers were calculated to differ by 0.65 eV or more, the measured difference was typically a third of that, so a ranking of metals is the calculation's, and may not hold in real contacts. The 25 electron barriers that were calculated at 0.6 eV or less, with 1.5 eV or more for holes, were 0.5 eV too low on average. About a fifth of the library was added after this comparison: most of its magnets, ordered alloys and semimetals, every crystal of over 24 atoms, and those with Pr, Nd or a noble gas. Eleven electron barriers with those metals, seven of them Cr's, were then 0.77 eV off, or 0.43 without Cr on BN, which was 2.2 eV too low. Three more were stopped unfinished.", "properties": {"electron barrier": {"bar": "missed, with an error in a change of substrate of 0.63 eV, against a bar of 0.40 and 1.31 for predicting no change", "least_change_taken_as_resolved": "0.65 eV"}, "hole barrier": {"bar": "missed, with an error in a change of substrate of 0.80 eV, against a bar of 0.40 and 1.71 for predicting no change", "least_change_taken_as_resolved": "0.8 eV"}}, "failed": {"a barrier's change between two metals on one substrate": "an error of 0.44 eV, against a bar of 0.40 and 0.38 for predicting no change", "work of separation": "an error in a change of 1.04 J/m², against a bar of 0.45 and 0.54 for predicting no change"}}, "warnings": ["Nothing tests how far the two crystals would react in time, or whether this interface could be grown. Other faces, endings or oxygen contents can give very different values."], "caution": "Some of these results are doubtful; see the notes after them.", "substrate": {"formula": "YScO3", "space_group": "Pnma", "lattice_lengths_A": [5.715, 7.888, 5.417], "face": "(001)", "cells_in_the_ending": 1, "outer_planes_before_relaxing": "O₂, O at 0.3 Å, Y₂Sc₂ at 1.0 Å, O at 1.7 Å", "on_the_relaxed_bare_face": "each element's outermost atom lies at a depth of 0.0 Å for O, 0.6 Å for Y and 0.8 Å for Sc", "hse06_gap_eV": 6.3, "r2scan_rvv10_gap_without_spin_orbit_coupling_eV": 5.03, "spin_orbit_coupling_included": true, "bare_ionisation_energy_eV": 6.76, "bare_electron_affinity_eV": 0.46}, "film": {"formula": "TaC", "space_group": "Fm-3m", "lattice_lengths_A": [4.455, 4.455, 4.455], "face": "(100)", "cells_in_the_ending": 1, "outer_planes_before_relaxing": "TaC, TaC at 2.2 Å", "on_the_relaxed_bare_face": "each element's outermost atom lies at a depth of 0.0 Å for C and 0.2 Å for Ta", "note": "The lattice lengths are the unstrained crystal's, and the bare levels the strained film's.", "bare_work_function_eV": 3.69}, "fit": "9 cells of TaC(100) on 2 of YScO₃(001), with [02-1] along [110], in 90.2 Å² and 248 atoms; the film is strained by +3.3% and −2.3% in the plane and +0.0% along its normal", "values": {"electron_barrier_eV": 2.57, "hole_barrier_eV": 3.73, "work_of_separation_J_per_m2": 2.12, "shortest_distance_across_A": 2.03, "interface_dipole_eV": 0.66}, "standard_errors": {}, "definitions": {"electron_barrier_eV": "The substrate's conduction edge less the Fermi level.", "hole_barrier_eV": "The Fermi level less the substrate's valence edge.", "work_of_separation_J_per_m2": "The energy to part the interface into two relaxed slabs, with the film still strained.", "shortest_distance_across_A": "The shortest distance between an atom of the substrate and one of the film.", "interface_dipole_eV": "How far joining raises the film's levels against the substrate's, from where a common vacuum level puts them."}, "search": ["the learned potential PET-MAD, with D3's dispersion, relaxed 32 placings, and has a work of separation of 2.15 J/m² for this one", "YScO₃ ends, before relaxing and in one cell of its face, in O₂, O at 0.3 Å, Y₂Sc₂ at 1.0 Å, O at 1.7 Å", "TaC ends, before relaxing and in one cell of its face, in TaC, TaC at 2.2 Å"], "other_endings": [], "bonding": "shortest distance across 2.03 Å (Ta–O, the film's atom first); contacts within 1.17 times their covalent radii and 0.7 Å of both atoms' shortest: Ta–O 6.7 per nm² at 2.03–2.18 Å, C–Sc 3.3 per nm² at 2.51–2.60 Å, C–Y 4.4 per nm² at 2.58–2.93 Å, Ta–Sc 1.1 per nm² at 3.37 Å, Ta–Y 1.1 per nm² at 3.59 Å", "structure": {"cell_A": [[5.715, 7.888, 0.0], [-5.715, 7.888, 0.0], [0.0, 0.0, 44.8]], "symbols": "O O O Y Sc Sc Y O O O O O O Y Sc Sc Y O O O O O O Y Sc Sc Y O O O O O O Y Sc Sc Y O O O O O O Y Sc Sc Y O O O O O O Y Sc Sc Y O O O O O O Y Sc Sc Y O O O O O O Y Sc Sc Y O O O O O O Y Sc Sc Y O O O O O O Y Sc Sc Y O O O O O O Y Sc Sc Y O O O O O O Y Sc Sc Y O O O O O O Y Sc Sc Y O O O O O O Y Sc Sc Y O O O Ta C Ta C Ta C Ta C Ta C Ta C Ta C Ta C Ta C Ta C Ta C Ta C Ta C Ta C Ta C Ta C Ta C Ta C Ta C Ta C Ta C Ta C Ta C Ta C Ta C Ta C Ta C Ta C Ta C Ta C Ta C Ta C Ta C Ta C Ta C Ta C Ta C Ta C Ta C Ta C Ta C Ta C Ta C Ta C Ta C Ta C Ta C Ta C Ta C Ta C Ta C Ta C Ta C Ta C", "substrate_atoms": 140, "positions_from_the_learned_potential_A": [[2.09, 3.76, 6.92], [-3.62, 8.07, 6.93], [0.33, 5.92, 7.19], [-2.64, 9.86, 7.66], [-5.49, 7.85, 7.71], [0.22, 3.98, 7.71], [2.61, 5.92, 7.69], [-0.37, 9.86, 7.96], [-1.65, 12.37, 8.78], [4.07, 7.34, 8.78], [1.08, 4.36, 9.47], [1.09, 7.46, 9.47], [-3.18, 9.86, 9.74], [-0.36, 13.8, 10.25], [-2.81, 7.87, 10.41], [-2.81, 11.85, 10.41], [0.38, 1.97, 10.52], [3.2, 5.92, 11.12], [-1.1, 11.26, 11.45], [-1.1, 8.46, 11.45], [1.76, 3.41, 12.09], [-3.96, 8.42, 12.09], [0.33, 5.92, 12.41], [-2.49, 9.86, 13.01], [0.0, 0.0, 13.11], [0.0, 3.94, 13.11], [2.49, 5.92, 13.21], [-0.33, 9.86, 13.81], [-1.76, 12.36, 14.14], [3.96, 7.36, 14.14], [1.1, 4.48, 14.79], [1.1, 7.36, 14.79], [-3.18, 9.86, 15.12], [-0.36, 13.8, 15.72], [-2.86, 7.89, 15.82], [-2.86, 11.83, 15.82], [0.36, 1.97, 15.92], [3.18, 5.92, 16.52], [-1.1, 11.3, 16.85], [-1.1, 8.42, 16.85], [1.76, 3.41, 17.5], [-3.96, 8.42, 17.5], [0.33, 5.92, 17.83], [-2.49, 9.86, 18.43], [0.0, 0.0, 18.53], [0.0, 3.94, 18.53], [2.49, 5.92, 18.63], [-0.33, 9.86, 19.23], [-1.76, 12.36, 19.55], [3.96, 7.36, 19.55], [1.1, 4.55, 20.19], [1.11, 7.41, 20.24], [-3.16, 9.85, 20.5], [-0.37, 13.74, 21.16], [-2.91, 7.89, 21.2], [2.83, 3.91, 21.22], [0.3, 2.0, 21.35], [3.21, 5.94, 21.88], [-1.07, 11.34, 22.22], [-1.0, 8.17, 22.19], [1.59, 3.33, 22.71], [-4.24, 8.45, 22.61], [0.62, 6.0, 23.38], [-3.09, 9.74, 24.08], [-5.64, 7.92, 24.11], [0.17, 4.1, 23.98], [2.93, 6.16, 24.02], [-0.87, 9.57, 24.59], [-2.43, 11.95, 24.64], [3.79, 8.06, 24.76], [2.09, 11.65, 6.92], [2.09, 8.07, 6.93], [0.33, 13.8, 7.19], [3.08, 9.86, 7.66], [0.22, 7.85, 7.71], [0.22, 11.87, 7.71], [-3.11, 5.92, 7.69], [-0.37, 1.97, 7.96], [-1.65, 4.49, 8.78], [-1.65, 7.34, 8.78], [1.08, 12.25, 9.47], [-4.63, 7.46, 9.47], [2.53, 9.86, 9.74], [-0.36, 5.91, 10.25], [2.9, 7.87, 10.41], [-2.81, 3.96, 10.41], [0.38, 9.86, 10.52], [-2.52, 5.92, 11.12], [-1.1, 3.38, 11.45], [4.61, 8.46, 11.45], [1.76, 11.3, 12.09], [1.76, 8.42, 12.09], [0.33, 13.8, 12.41], [3.22, 9.86, 13.01], [-0.0, 7.89, 13.11], [0.0, 11.83, 13.11], [-3.22, 5.92, 13.21], [-0.33, 1.97, 13.81], [-1.76, 4.48, 14.14], [-1.76, 7.36, 14.14], [1.1, 12.36, 14.79], [-4.61, 7.36, 14.79], [2.53, 9.86, 15.12], [-0.36, 5.92, 15.72], [2.86, 7.89, 15.82], [2.86, 11.83, 15.82], [0.36, 9.86, 15.92], [-2.53, 5.92, 16.52], [-1.1, 3.41, 16.85], [4.61, 8.42, 16.85], [1.76, 11.3, 17.5], [1.76, 8.42, 17.5], [0.33, 13.8, 17.83], [3.22, 9.86, 18.43], [-0.0, 7.89, 18.53], [0.0, 11.83, 18.53], [-3.22, 5.92, 18.63], [-0.33, 1.97, 19.23], [-1.76, 4.48, 19.55], [-1.76, 7.36, 19.55], [1.07, 12.29, 20.28], [-4.6, 7.23, 20.16], [2.54, 9.89, 20.59], [-0.36, 5.99, 21.14], [2.88, 7.93, 21.22], [-2.85, 3.95, 21.2], [0.33, 9.86, 21.3], [-2.6, 5.89, 21.95], [-1.13, 3.46, 22.35], [4.55, 8.47, 22.35], [1.62, 11.4, 23.15], [1.71, 8.57, 22.96], [-0.08, 13.72, 23.66], [3.34, 10.02, 23.85], [0.07, 7.92, 23.86], [-0.41, 11.6, 24.11], [-3.4, 5.55, 23.98], [0.23, 2.08, 24.63], [-1.7, 4.44, 24.68], [-3.56, 7.58, 24.74], [-1.17, 7.01, 37.66], [-0.86, 9.2, 37.88], [-3.4, 7.45, 35.53], [-1.18, 7.01, 35.61], [-1.18, 7.01, 33.36], [-1.49, 4.82, 33.36], [-3.39, 7.45, 31.12], [-1.18, 7.01, 31.15], [-1.21, 7.03, 28.93], [-3.41, 7.47, 28.93], [-3.35, 7.47, 26.76], [-1.14, 7.02, 26.55], [1.37, 8.77, 37.66], [1.68, 10.96, 37.88], [-0.86, 9.2, 35.53], [1.36, 8.76, 35.61], [1.36, 8.76, 33.36], [1.05, 6.57, 33.36], [-0.86, 9.2, 31.1], [1.36, 8.77, 31.16], [1.35, 8.76, 28.95], [-0.86, 9.2, 28.89], [-0.8, 9.24, 26.72], [1.36, 8.77, 26.55], [-1.81, 2.63, 37.66], [-1.49, 4.82, 37.88], [1.68, 10.95, 35.53], [-1.81, 2.63, 35.61], [-1.81, 2.63, 33.36], [3.59, 8.33, 33.36], [1.69, 10.95, 31.13], [-1.81, 2.63, 31.17], [-1.78, 2.6, 28.97], [1.68, 10.97, 28.94], [1.7, 10.95, 26.91], [-1.86, 2.59, 26.68], [0.73, 4.38, 37.66], [1.05, 6.57, 37.88], [-1.49, 4.82, 35.53], [0.73, 4.38, 35.61], [0.73, 4.38, 33.36], [0.41, 2.19, 33.36], [-1.5, 4.82, 31.1], [0.73, 4.38, 31.14], [0.72, 4.34, 28.89], [-1.48, 4.81, 28.89], [-1.5, 4.82, 26.71], [0.73, 4.41, 26.51], [3.27, 6.14, 37.66], [3.59, 8.33, 37.88], [1.05, 6.57, 35.53], [3.27, 6.13, 35.61], [3.27, 6.14, 33.36], [-2.76, 11.83, 33.36], [1.05, 6.57, 31.12], [3.26, 6.13, 31.17], [3.24, 6.13, 28.96], [1.03, 6.56, 28.92], [1.0, 6.58, 26.88], [3.27, 6.13, 26.68], [-5.62, 7.89, 37.66], [0.41, 2.19, 37.88], [3.59, 8.33, 35.53], [-5.62, 7.89, 35.61], [-5.62, 7.89, 33.36], [-0.22, 13.59, 33.36], [3.58, 8.32, 31.13], [-5.62, 7.89, 31.17], [-5.61, 7.93, 28.96], [3.58, 8.31, 28.94], [3.52, 8.3, 26.78], [-5.62, 7.86, 26.69], [-3.08, 9.64, 37.66], [-2.76, 11.83, 37.88], [0.41, 2.19, 35.53], [-3.08, 9.64, 35.61], [-3.08, 9.64, 33.36], [-3.4, 7.45, 33.36], [0.41, 2.19, 31.12], [-3.09, 9.65, 31.15], [-3.08, 9.65, 28.92], [0.41, 2.19, 28.9], [0.36, 2.19, 26.73], [-3.08, 9.68, 26.63], [-0.54, 11.4, 37.66], [-0.22, 13.59, 37.88], [-2.76, 11.83, 35.53], [-0.54, 11.39, 35.61], [-0.54, 11.39, 33.36], [-0.86, 9.2, 33.36], [-2.76, 11.83, 31.11], [-0.54, 11.39, 31.16], [-0.6, 11.37, 28.95], [-2.78, 11.84, 28.9], [-2.75, 11.88, 26.73], [-0.48, 11.44, 26.65], [-3.71, 5.26, 37.66], [-3.4, 7.45, 37.88], [-0.22, 13.58, 35.53], [-3.72, 5.26, 35.61], [-3.72, 5.26, 33.36], [1.68, 10.96, 33.36], [-0.23, 13.58, 31.13], [-3.72, 5.26, 31.16], [-3.64, 5.29, 28.95], [-0.21, 13.58, 28.94], [-0.17, 13.6, 26.92], [-3.74, 5.25, 26.62]], "relaxed_positions_A": [[2.09, 3.76, 6.92], [-3.62, 8.07, 6.93], [0.33, 5.92, 7.19], [-2.64, 9.86, 7.66], [-5.49, 7.85, 7.71], [0.22, 3.98, 7.71], [2.61, 5.92, 7.69], [-0.37, 9.86, 7.96], [-1.65, 12.37, 8.78], [4.07, 7.34, 8.78], [1.08, 4.36, 9.47], [1.09, 7.46, 9.47], [-3.18, 9.86, 9.74], [-0.36, 13.8, 10.25], [-2.81, 7.87, 10.41], [-2.81, 11.85, 10.41], [0.38, 1.97, 10.52], [3.2, 5.92, 11.12], [-1.1, 11.26, 11.45], [-1.1, 8.46, 11.45], [1.76, 3.41, 12.09], [-3.96, 8.42, 12.09], [0.33, 5.92, 12.41], [-2.49, 9.86, 13.01], [0.0, 0.0, 13.11], [0.0, 3.94, 13.11], [2.49, 5.92, 13.21], [-0.33, 9.86, 13.81], [-1.76, 12.36, 14.14], [3.96, 7.36, 14.14], [1.1, 4.48, 14.79], [1.1, 7.36, 14.79], [-3.18, 9.86, 15.12], [-0.36, 13.8, 15.72], [-2.86, 7.89, 15.82], [-2.86, 11.83, 15.82], [0.36, 1.97, 15.92], [3.18, 5.92, 16.52], [-1.1, 11.3, 16.85], [-1.1, 8.42, 16.85], [1.76, 3.41, 17.5], [-3.96, 8.42, 17.5], [0.33, 5.92, 17.83], [-2.49, 9.86, 18.43], [0.0, 0.0, 18.53], [0.0, 3.94, 18.53], [2.49, 5.92, 18.63], [-0.33, 9.86, 19.23], [-1.76, 12.36, 19.55], [3.96, 7.36, 19.55], [1.11, 4.54, 20.18], [1.11, 7.4, 20.22], [-3.16, 9.85, 20.5], [-0.36, 13.74, 21.19], [-2.9, 7.89, 21.21], [2.84, 3.92, 21.23], [0.31, 2.01, 21.35], [3.22, 5.94, 21.89], [-1.06, 11.36, 22.22], [-0.99, 8.16, 22.19], [1.6, 3.33, 22.71], [-4.25, 8.45, 22.6], [0.63, 5.99, 23.33], [-3.09, 9.73, 24.08], [-5.64, 7.94, 24.11], [0.2, 4.11, 24.0], [2.94, 6.16, 24.05], [-0.88, 9.54, 24.58], [-2.46, 11.92, 24.63], [3.78, 8.09, 24.75], [2.09, 11.65, 6.92], [2.09, 8.07, 6.93], [0.33, 13.8, 7.19], [3.08, 9.86, 7.66], [0.22, 7.85, 7.71], [0.22, 11.87, 7.71], [-3.11, 5.92, 7.69], [-0.37, 1.97, 7.96], [-1.65, 4.49, 8.78], [-1.65, 7.34, 8.78], [1.08, 12.25, 9.47], [-4.63, 7.46, 9.47], [2.53, 9.86, 9.74], [-0.36, 5.91, 10.25], [2.9, 7.87, 10.41], [-2.81, 3.96, 10.41], [0.38, 9.86, 10.52], [-2.52, 5.92, 11.12], [-1.1, 3.38, 11.45], [4.61, 8.46, 11.45], [1.76, 11.3, 12.09], [1.76, 8.42, 12.09], [0.33, 13.8, 12.41], [3.22, 9.86, 13.01], [0.0, 7.89, 13.11], [0.0, 11.83, 13.11], [-3.22, 5.92, 13.21], [-0.33, 1.97, 13.81], [-1.76, 4.48, 14.14], [-1.76, 7.36, 14.14], [1.1, 12.36, 14.79], [-4.61, 7.36, 14.79], [2.53, 9.86, 15.12], [-0.36, 5.92, 15.72], [2.86, 7.89, 15.82], [2.86, 11.83, 15.82], [0.36, 9.86, 15.92], [-2.53, 5.92, 16.52], [-1.1, 3.41, 16.85], [4.61, 8.42, 16.85], [1.76, 11.3, 17.5], [1.76, 8.42, 17.5], [0.33, 13.8, 17.83], [3.22, 9.86, 18.43], [0.0, 7.89, 18.53], [0.0, 11.83, 18.53], [-3.22, 5.92, 18.63], [-0.33, 1.97, 19.23], [-1.76, 4.48, 19.55], [-1.76, 7.36, 19.55], [1.08, 12.3, 20.25], [-4.59, 7.23, 20.14], [2.54, 9.89, 20.57], [-0.35, 5.98, 21.18], [2.88, 7.93, 21.23], [-2.85, 3.96, 21.21], [0.34, 9.87, 21.33], [-2.62, 5.89, 21.95], [-1.12, 3.48, 22.33], [4.56, 8.46, 22.34], [1.63, 11.41, 23.07], [1.71, 8.59, 22.94], [-0.12, 13.71, 23.77], [3.36, 10.05, 23.83], [0.1, 7.91, 23.87], [-0.43, 11.57, 24.14], [-3.42, 5.53, 24.0], [0.25, 2.08, 24.62], [-1.67, 4.47, 24.67], [-3.56, 7.58, 24.73], [-1.18, 7.02, 37.67], [-0.86, 9.21, 37.89], [-3.41, 7.45, 35.54], [-1.18, 7.01, 35.62], [-1.18, 7.02, 33.37], [-1.5, 4.82, 33.37], [-3.4, 7.46, 31.12], [-1.18, 7.02, 31.16], [-1.21, 7.04, 28.94], [-3.41, 7.47, 28.94], [-3.35, 7.44, 26.75], [-1.17, 7.02, 26.58], [1.36, 8.77, 37.67], [1.68, 10.96, 37.89], [-0.87, 9.21, 35.54], [1.35, 8.77, 35.62], [1.36, 8.77, 33.37], [1.04, 6.58, 33.37], [-0.86, 9.21, 31.1], [1.35, 8.77, 31.17], [1.35, 8.75, 28.96], [-0.87, 9.21, 28.91], [-0.8, 9.26, 26.74], [1.35, 8.76, 26.56], [-1.81, 2.64, 37.67], [-1.5, 4.82, 37.89], [1.67, 10.96, 35.54], [-1.82, 2.63, 35.62], [-1.82, 2.63, 33.37], [3.58, 8.33, 33.37], [1.67, 10.96, 31.13], [-1.82, 2.63, 31.17], [-1.78, 2.6, 28.95], [1.68, 10.96, 28.93], [1.68, 10.94, 26.88], [-1.84, 2.6, 26.69], [0.72, 4.39, 37.67], [1.04, 6.58, 37.89], [-1.5, 4.82, 35.54], [0.72, 4.39, 35.62], [0.72, 4.39, 33.37], [0.4, 2.2, 33.37], [-1.51, 4.82, 31.11], [0.72, 4.39, 31.15], [0.72, 4.35, 28.92], [-1.5, 4.82, 28.91], [-1.54, 4.8, 26.72], [0.72, 4.4, 26.54], [3.26, 6.14, 37.67], [3.58, 8.33, 37.89], [1.04, 6.58, 35.54], [3.26, 6.14, 35.62], [3.26, 6.14, 33.37], [-2.77, 11.84, 33.37], [1.04, 6.57, 31.12], [3.26, 6.14, 31.18], [3.25, 6.14, 28.95], [1.03, 6.57, 28.9], [0.99, 6.57, 26.84], [3.27, 6.13, 26.69], [-5.62, 7.89, 37.67], [0.41, 2.19, 37.89], [3.58, 8.33, 35.54], [-5.63, 7.89, 35.62], [-5.63, 7.89, 33.37], [-0.23, 13.59, 33.37], [3.57, 8.32, 31.13], [-5.63, 7.89, 31.17], [-5.6, 7.92, 28.94], [3.58, 8.32, 28.94], [3.51, 8.31, 26.76], [-5.63, 7.87, 26.71], [-3.08, 9.65, 37.67], [-2.77, 11.84, 37.89], [0.4, 2.19, 35.54], [-3.09, 9.64, 35.62], [-3.09, 9.65, 33.37], [-3.41, 7.45, 33.37], [0.4, 2.2, 31.12], [-3.09, 9.65, 31.16], [-3.1, 9.65, 28.91], [0.41, 2.19, 28.93], [0.33, 2.2, 26.74], [-3.09, 9.67, 26.66], [-0.55, 11.4, 37.67], [-0.23, 13.59, 37.89], [-2.77, 11.84, 35.54], [-0.55, 11.4, 35.62], [-0.55, 11.4, 33.37], [-0.87, 9.21, 33.37], [-2.76, 11.84, 31.12], [-0.54, 11.4, 31.17], [-0.58, 11.39, 28.95], [-2.78, 11.83, 28.92], [-2.71, 11.85, 26.73], [-0.52, 11.44, 26.65], [-3.72, 5.26, 37.67], [-3.4, 7.45, 37.89], [-0.23, 13.59, 35.54], [-3.72, 5.26, 35.62], [-3.72, 5.26, 33.37], [1.67, 10.96, 33.37], [-0.24, 13.58, 31.12], [-3.72, 5.26, 31.17], [-3.68, 5.29, 28.95], [-0.22, 13.6, 28.93], [-0.2, 13.61, 26.88], [-3.74, 5.25, 26.62]], "largest_force_eV_per_A": 0.073}, "notes_on_the_results": {"known_limit": "Against measurements of liquid metals on crystals with a gap, this method's works of separation did worse than predicting no change. They are those of ideal, clean faces, and can be many times the measured ones, above all on diamond, SiC and nitrides. ", "warnings": ["The joined cell has rearranged, moving an atom of O in YScO₃ by 1.8 Å, and another search could end elsewhere."]}, "run_times": ["structure search with the learned potential PET-MAD and D3 (248 atoms): 448 s on 16 vCPUs (AMD EPYC).", "r²SCAN+rVV10 potentials and edges of a bulk crystal in our DFT code (20 atoms): 13 s on 16 vCPUs (AMD EPYC).", "HSE06 band edges of a bulk crystal in our DFT code (20 atoms): 14 s on 60 vCPUs (AMD EPYC).", "r²SCAN+rVV10 relaxation of a slab in our DFT code, 3 runs (108 to 248 atoms): 54 to 1,165 s each on 16 vCPUs (AMD EPYC, Intel Xeon).", "r²SCAN+rVV10 single point of a slab in our DFT code (248 atoms): 368 s on 60 vCPUs (Intel Xeon).", "r²SCAN+rVV10 single point of a slab in our DFT code, 2 runs (108 to 140 atoms): 59 to 390 s each on 16 vCPUs (AMD EPYC, Intel Xeon)."]}